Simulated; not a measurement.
{"material": "P-3m1 CaMg₂N₂(0001) on Pbcn MgTe₂O₅(010)", "family": "junctions of semiconductors and insulators", "design": {"substrate": "MgTe2O5", "film": "CaMg2N2", "fit": 1}, "method": "One abrupt interface between two stoichiometric slabs in vacuum, at 0 K, with the film strained to the substrate. Indices are on the axes of each space group's standard setting. Each crystal was relaxed beforehand in r²SCAN+rVV10 in VASP. The learned potential PET-MAD ranked its faces and endings, and with D3 chose the arrangement, and but for magnetic metals and some other magnets set the film's thinning and inner displacements and each slab's far face, which DFT holds as they are. r²SCAN+rVV10 in our DFT code (PAW, 480 eV, dipole correction) relaxed up to 6 Å on each side of the interface, and the same atoms of each slab alone, for up to three pairs of endings. The values are those of the pair with the highest work of separation less the cost of its two cuts, which is the potential's less what the bare slabs gain in DFT. Band edges are those of the unstrained bulk crystals in HSE06, plus any spin–orbit shift from r²SCAN in VASP, lined up by the atoms' potentials in each slab's middle, and followed to the interface along any field there.", "check_against_measurements": {"summary": "The valence offsets were compared with published measurements on 103 pairs, whatever face was measured, and the conduction offsets on 40, many of them derived from measured gaps. They were 0.91 and 0.93 eV off (root mean square). Half of the valence offsets were within 0.38 eV, but 19 missed by over 1 eV, and the worst by 3.9 eV. Sorted afterwards, those with a face that is said to be made neutral by a partly filled plane, or with a warning of a field, did no better than predicting no change, and those with a gap of over 6 eV were about 1.2 eV off. The work and the dipole are unchecked. About a fifth of the library was added after this comparison: most of its magnets, ordered alloys and semimetals, every crystal of over 24 atoms, and those with Pr, Nd or a noble gas.", "properties": {"valence offset": {"bar": "missed, with a mean error in a change of 0.92 eV, against a bar of 0.35 and 1.76 for predicting no change", "least_change_taken_as_resolved": "0.95 eV"}, "conduction offset": {"bar": "missed, with a mean error in a change of 0.70 eV, against a bar of 0.35 and 1.42 for predicting no change", "least_change_taken_as_resolved": "0.95 eV"}}}, "warnings": ["Only those faces of MgTe₂O₅ that have small cells were tried, so it may have one of lower energy.", "Nothing tests how far the two crystals would react in time, or whether this interface could be grown. Other faces, endings or oxygen contents can give very different values."], "substrate": {"formula": "MgTe2O5", "space_group": "Pbcn", "lattice_lengths_A": [7.217, 10.587, 5.939], "face": "(010)", "cells_in_the_ending": 1, "outer_planes_before_relaxing": "MgO₃, Te₂ at 1.0 Å, O₂ at 1.6 Å, O₂ at 2.5 Å", "on_the_relaxed_bare_face": "each element's outermost atom lies at a depth of 0.0 Å for O, 0.4 Å for Mg and 1.0 Å for Te", "hse06_gap_eV": 3.27, "r2scan_rvv10_gap_without_spin_orbit_coupling_eV": 2.68, "spin_orbit_coupling_included": true, "bare_ionisation_energy_eV": 6.4, "bare_electron_affinity_eV": 3.13}, "film": {"formula": "CaMg2N2", "space_group": "P-3m1", "lattice_lengths_A": [3.523, 3.523, 6.041], "face": "(0001)", "cells_in_the_ending": 1, "outer_planes_before_relaxing": "Mg, N at 0.6 Å, Ca at 2.2 Å", "on_the_relaxed_bare_face": "each element's outermost atom lies at a depth of 0.0 Å for Mg, 0.6 Å for N and 2.2 Å for Ca", "note": "The lattice lengths are the unstrained crystal's, and the bare levels the strained film's.", "hse06_gap_eV": 3.31, "r2scan_rvv10_gap_without_spin_orbit_coupling_eV": 2.78, "spin_orbit_coupling_included": false, "bare_ionisation_energy_eV": 3.76, "bare_electron_affinity_eV": 0.46}, "fit": "4 cells of CaMg₂N₂(0001) on 1 of MgTe₂O₅(010), with [1-100] along [001], in 42.9 Å² and 124 atoms; the film is strained by +2.4% and −2.7% in the plane and +0.3% along its normal", "values": {"valence_offset_eV": 2.08, "conduction_offset_eV": 2.12, "work_of_separation_J_per_m2": 1.14, "shortest_distance_across_A": 2.03, "interface_dipole_eV": -0.55, "alignment": "staggered (type II), with the lower conduction edge in MgTe₂O₅ and the higher valence edge in CaMg₂N₂"}, "standard_errors": {}, "definitions": {"valence_offset_eV": "The film's valence edge less the substrate's.", "conduction_offset_eV": "The film's conduction edge less the substrate's.", "work_of_separation_J_per_m2": "The energy to part the interface into two relaxed slabs, with the film still strained.", "shortest_distance_across_A": "The shortest distance between an atom of the substrate and one of the film.", "interface_dipole_eV": "How far joining raises the film's levels against the substrate's, from where a common vacuum level puts them."}, "search": ["the learned potential PET-MAD, with D3's dispersion, relaxed 32 placings, and has a work of separation of 1.36 J/m² for this one", "MgTe₂O₅ ends, before relaxing and in one cell of its face, in MgO₃, Te₂ at 1.0 Å, O₂ at 1.6 Å, O₂ at 2.5 Å", "CaMg₂N₂ ends, before relaxing and in one cell of its face, in Mg, N at 0.6 Å, Ca at 2.2 Å"], "other_endings": [], "bonding": "shortest distance across 2.03 Å (Mg–O, the film's atom first); contacts within 1.17 times their covalent radii and 0.7 Å of both atoms' shortest: Mg–O 7.0 per nm² at 2.03–2.22 Å, N–Mg 2.3 per nm² at 2.13 Å", "structure": {"cell_A": [[5.939, 0.0, 0.0], [0.0, 7.217, 0.0], [0.0, 0.0, 51.84]], "symbols": "Mg O O O Te Te O O O O Te Te O O O Mg Mg O O O Te Te O O O O Te Te O O O Mg Mg O O O Te Te O O O O Te Te O O O Mg Mg O O O Te Te O O O O Te Te O O O Mg Mg N Ca N Mg Mg N Ca N Mg Mg N Ca N Mg Mg N Ca N Mg Mg N Ca N Mg Mg N Ca N Mg Mg N Ca N Mg Mg N Ca N Mg Mg N Ca N Mg Mg N Ca N Mg Mg N Ca N Mg Mg N Ca N Mg", "substrate_atoms": 64, "positions_from_the_learned_potential_A": [[4.45, 0.01, 7.03], [1.48, 3.61, 6.73], [2.89, 6.09, 6.68], [0.07, 1.14, 6.67], [2.93, 4.53, 7.68], [0.04, 2.69, 7.69], [5.0, 5.82, 8.29], [3.91, 1.41, 8.3], [1.91, 4.99, 9.22], [1.05, 2.22, 9.22], [0.03, 6.26, 9.84], [2.94, 0.96, 9.84], [5.67, 4.67, 10.77], [3.24, 2.55, 10.78], [4.46, 0.01, 10.77], [1.48, 3.61, 10.83], [4.45, 3.61, 12.06], [1.48, 0.0, 12.12], [0.3, 2.53, 12.16], [2.67, 4.68, 12.16], [0.03, 0.96, 13.11], [2.94, 6.26, 13.11], [4.06, 2.23, 13.63], [4.85, 4.99, 13.63], [1.09, 1.38, 14.59], [1.88, 5.84, 14.59], [3.0, 2.65, 15.12], [5.9, 4.57, 15.12], [3.26, 1.07, 16.06], [5.64, 6.14, 16.06], [4.45, 3.61, 16.11], [1.48, 0.0, 16.16], [4.45, 0.0, 17.36], [1.48, 3.61, 17.41], [2.67, 6.14, 17.46], [0.3, 1.07, 17.46], [2.94, 4.57, 18.4], [0.03, 2.65, 18.4], [4.85, 5.84, 18.93], [4.06, 1.38, 18.93], [1.88, 4.99, 19.89], [1.09, 2.23, 19.89], [5.9, 6.26, 20.41], [3.0, 0.96, 20.41], [5.64, 4.68, 21.36], [3.26, 2.53, 21.36], [4.45, 0.0, 21.4], [1.48, 3.61, 21.46], [4.46, 3.59, 22.61], [1.51, 0.01, 22.82], [0.3, 2.55, 22.79], [2.68, 4.67, 22.8], [0.03, 0.97, 23.74], [3.02, 6.26, 23.7], [3.97, 2.2, 24.19], [4.91, 4.92, 24.21], [1.02, 1.45, 25.28], [2.07, 5.84, 25.28], [2.95, 2.73, 25.66], [5.94, 4.62, 25.74], [3.16, 1.2, 26.7], [5.61, 6.29, 26.54], [4.54, 3.57, 26.7], [1.55, 7.18, 26.68], [1.47, 6.78, 45.17], [2.44, 4.97, 44.57], [0.5, 4.98, 42.97], [1.55, 6.78, 41.34], [2.5, 4.97, 40.79], [1.57, 6.78, 39.1], [2.52, 4.97, 38.54], [0.56, 4.97, 36.92], [1.57, 6.78, 35.3], [2.53, 4.98, 34.74], [1.58, 6.78, 33.04], [2.53, 4.97, 32.52], [0.6, 4.93, 30.85], [1.65, 6.82, 28.81], [2.67, 4.94, 28.67], [1.47, 3.17, 45.17], [2.44, 1.36, 44.57], [0.5, 1.37, 42.97], [1.55, 3.17, 41.34], [2.5, 1.37, 40.79], [1.57, 3.17, 39.1], [2.52, 1.37, 38.54], [0.56, 1.37, 36.92], [1.57, 3.17, 35.3], [2.53, 1.37, 34.74], [1.58, 3.16, 33.05], [2.54, 1.36, 32.52], [0.64, 1.37, 30.79], [1.62, 3.19, 29.23], [2.76, 1.45, 28.66], [4.44, 1.36, 45.17], [5.41, 6.78, 44.57], [3.47, 6.78, 42.97], [4.52, 1.37, 41.34], [5.47, 6.78, 40.79], [4.54, 1.37, 39.1], [5.49, 6.78, 38.54], [3.53, 6.78, 36.92], [4.54, 1.37, 35.3], [5.5, 6.78, 34.74], [4.57, 1.37, 33.03], [5.52, 6.78, 32.52], [3.64, 6.79, 30.89], [4.63, 1.35, 29.48], [5.43, 6.71, 28.57], [4.44, 4.97, 45.17], [5.41, 3.17, 44.57], [3.47, 3.17, 42.97], [4.52, 4.97, 41.34], [5.47, 3.17, 40.79], [4.54, 4.97, 39.1], [5.49, 3.17, 38.54], [3.53, 3.17, 36.92], [4.54, 4.98, 35.3], [5.5, 3.17, 34.74], [4.56, 4.98, 33.04], [5.52, 3.18, 32.53], [3.6, 3.18, 30.91], [4.57, 4.98, 29.49], [5.48, 3.15, 28.64]], "relaxed_positions_A": [[4.45, 0.01, 7.03], [1.48, 3.61, 6.73], [2.89, 6.09, 6.68], [0.07, 1.14, 6.67], [2.93, 4.53, 7.68], [0.04, 2.69, 7.69], [5.0, 5.82, 8.29], [3.91, 1.41, 8.3], [1.91, 4.99, 9.22], [1.05, 2.22, 9.22], [0.03, 6.26, 9.84], [2.94, 0.96, 9.84], [5.67, 4.67, 10.77], [3.24, 2.55, 10.78], [4.46, 0.01, 10.77], [1.48, 3.61, 10.83], [4.45, 3.61, 12.06], [1.48, 0.0, 12.12], [0.3, 2.53, 12.16], [2.67, 4.68, 12.16], [0.03, 0.96, 13.11], [2.94, 6.26, 13.11], [4.06, 2.23, 13.63], [4.85, 4.99, 13.63], [1.09, 1.38, 14.59], [1.88, 5.84, 14.59], [3.0, 2.65, 15.12], [5.9, 4.57, 15.12], [3.26, 1.07, 16.06], [5.64, 6.14, 16.06], [4.45, 3.61, 16.11], [1.48, 0.0, 16.16], [4.45, 0.0, 17.36], [1.48, 3.61, 17.41], [2.67, 6.14, 17.46], [0.3, 1.07, 17.46], [2.94, 4.57, 18.4], [0.03, 2.65, 18.4], [4.85, 5.84, 18.93], [4.06, 1.38, 18.93], [1.88, 4.99, 19.89], [1.09, 2.23, 19.89], [5.9, 6.26, 20.41], [3.0, 0.96, 20.41], [5.64, 4.68, 21.36], [3.26, 2.53, 21.36], [4.45, 0.0, 21.4], [1.48, 3.61, 21.46], [4.45, 3.6, 22.66], [1.48, 0.01, 22.78], [0.29, 2.54, 22.77], [2.68, 4.69, 22.76], [0.02, 0.98, 23.75], [2.99, 6.27, 23.69], [3.98, 2.23, 24.21], [4.88, 4.95, 24.22], [1.03, 1.44, 25.26], [2.04, 5.84, 25.25], [2.96, 2.73, 25.7], [5.9, 4.62, 25.75], [3.17, 1.18, 26.68], [5.6, 6.29, 26.53], [4.52, 3.59, 26.71], [1.55, 7.17, 26.7], [1.49, 6.77, 45.18], [2.46, 4.96, 44.59], [0.53, 4.97, 42.98], [1.57, 6.77, 41.35], [2.53, 4.97, 40.81], [1.59, 6.77, 39.12], [2.55, 4.97, 38.56], [0.59, 4.97, 36.94], [1.6, 6.77, 35.31], [2.55, 4.97, 34.76], [1.61, 6.77, 33.06], [2.56, 4.97, 32.5], [0.61, 4.93, 30.87], [1.66, 6.81, 28.8], [2.7, 4.95, 28.66], [1.49, 3.16, 45.18], [2.46, 1.36, 44.59], [0.53, 1.36, 42.98], [1.57, 3.16, 41.35], [2.53, 1.36, 40.81], [1.59, 3.16, 39.12], [2.55, 1.36, 38.56], [0.59, 1.36, 36.94], [1.6, 3.16, 35.31], [2.55, 1.36, 34.76], [1.61, 3.16, 33.07], [2.56, 1.36, 32.5], [0.64, 1.36, 30.82], [1.65, 3.19, 29.14], [2.78, 1.42, 28.65], [4.46, 1.36, 45.18], [5.43, 6.77, 44.59], [3.5, 6.77, 42.98], [4.54, 1.36, 41.35], [5.5, 6.77, 40.81], [4.56, 1.36, 39.12], [5.52, 6.77, 38.56], [3.56, 6.77, 36.94], [4.57, 1.36, 35.31], [5.52, 6.77, 34.76], [4.59, 1.36, 33.04], [5.55, 6.77, 32.5], [3.66, 6.78, 30.91], [4.65, 1.35, 29.48], [5.45, 6.71, 28.59], [4.46, 4.96, 45.18], [5.43, 3.16, 44.59], [3.5, 3.16, 42.98], [4.54, 4.97, 41.35], [5.5, 3.16, 40.81], [4.56, 4.97, 39.12], [5.52, 3.16, 38.56], [3.56, 3.16, 36.94], [4.57, 4.97, 35.31], [5.52, 3.16, 34.76], [4.58, 4.97, 33.06], [5.55, 3.17, 32.5], [3.63, 3.17, 30.92], [4.6, 4.96, 29.48], [5.49, 3.14, 28.65]], "largest_force_eV_per_A": 0.034}, "run_times": ["structure search with the learned potential PET-MAD and D3 (124 atoms): 220 s on 16 vCPUs (AMD EPYC).", "r²SCAN+rVV10 potentials and edges of a bulk crystal in our DFT code, 2 runs (5 to 32 atoms): 5 to 8 s each on 16 vCPUs (AMD EPYC).", "HSE06 band edges of a bulk crystal in our DFT code (32 atoms): 12 s on 60 vCPUs (AMD EPYC).", "HSE06 band edges of a bulk crystal in our DFT code (5 atoms): 5 s on 16 vCPUs (AMD EPYC).", "r²SCAN+rVV10 relaxation of a slab in our DFT code, 3 runs (60 to 124 atoms): 50 to 405 s each on 16 vCPUs (Intel Xeon).", "r²SCAN+rVV10 single point of a slab in our DFT code, 3 runs (60 to 124 atoms): 24 to 205 s each on 16 vCPUs (Intel Xeon)."]}